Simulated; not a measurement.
{"series": "Wet etching by F⁻, with 2 further water molecules: SiF₃ bound to N", "what_changes": "the group that leaves", "about": "These values are gathered from the members' own records, and the series may have further members that aren't given here. A pair of members is compared in the methods that have both. The methods disagree on it if two put it in opposite orders, each by more than any stated margin, and it's otherwise too close to tell if one is within that margin. Signs are counted likewise. A percentage is null where the mean size is within the margin. Agreement between methods doesn't show that they're right.", "quantities": [{"quantity": "the free-energy barrier at 25 °C, in kJ/mol, as the largest rise from the separate reactants, their complex or an intermediate", "methods_and_checks": ["Each cluster is a free molecule, whose name gives the bond that breaks after a dash, or as atoms 1 and 2 of its SMILES, and one step's rate isn't a film's etch rate. The functionals' values are def2-TZVPD single points by PySCF 2.15.1, in SMD water unless another continuum is named, on B3LYP-D4's structures, which a learned potential proposed, and with B3LYP-D4's vibrations. Any CCSD(T) is Psi4 1.11's DLPNO, with MP2's correction to the basis limit and ωB97M-V's solvation. The separate reactants are the cluster alone, and the etchant with its waters, each at 1 mol/L but for water, which is pure. Every method's barrier is along the path whose top is the lowest found by ωB97M-V, though it may start from a minimum beside that path, and every method's highest free energy is on that same path, which needn't be the lowest by the other methods. These calculations missed their check against measurements. ωB97M-V's barriers are 13 kJ/mol (17%) off on average for molecules in water, and order 49 of 53 clearly different pairs rightly, but its differences are about as far off as the measured ones are large. Against films' etch rates it's 27 kJ/mol (30%) off for Si, Ge and their compounds, and 44 (54%) too low for metals' oxides. It orders only 24 of 35 clear pairs of films rightly, and wrongly makes nitride faster than silica in dilute HF, and Ge slower than Si in H₂O₂."], "members": [{"member": "SiF₃–NHSiH₃", "note": "Associative.", "ωB97M-V": 51.8, "PBE0-D3(BJ)": 44.9, "r²SCAN-D4": 37.4, "LC-ωPBE-D3(BJ)": 44.7, "CCSD(T)": 61.6, "ωB97M-V in C-PCM": 49.6}, {"member": "SiF₃–N(SiH₃)₂", "note": "Associative.", "ωB97M-V": 59.1, "PBE0-D3(BJ)": 51.3, "r²SCAN-D4": 39.7, "LC-ωPBE-D3(BJ)": 50.3, "CCSD(T)": 72.2, "ωB97M-V in C-PCM": 56.8}], "agreement": {"margin": 4.0, "all methods": {"on_each_member's_sign": {"agree": 2, "disagree": 0}, "on_each_pair's_order": {"agree": 0, "disagree": 0, "too_close_to_tell": 1}}, "PBE0-D3(BJ) against ωB97M-V": {"on_each_member's_sign": {"agree": 2, "disagree": 0}, "on_each_pair's_order": {"agree": 1, "disagree": 0}, "mean_difference": -7.35, "mean_absolute_difference_as_percent_of_the_mean_size": 13.3, "mean_absolute_difference_in_changes_between_members_as_percent_of_their_mean_size": 12.3}, "r²SCAN-D4 against ωB97M-V": {"on_each_member's_sign": {"agree": 2, "disagree": 0}, "on_each_pair's_order": {"agree": 0, "disagree": 0, "too_close_to_tell": 1}, "mean_difference": -16.9, "mean_absolute_difference_as_percent_of_the_mean_size": 30.5, "mean_absolute_difference_in_changes_between_members_as_percent_of_their_mean_size": 68.5}, "LC-ωPBE-D3(BJ) against ωB97M-V": {"on_each_member's_sign": {"agree": 2, "disagree": 0}, "on_each_pair's_order": {"agree": 1, "disagree": 0}, "mean_difference": -7.95, "mean_absolute_difference_as_percent_of_the_mean_size": 14.3, "mean_absolute_difference_in_changes_between_members_as_percent_of_their_mean_size": 23.3}, "CCSD(T) against ωB97M-V": {"on_each_member's_sign": {"agree": 2, "disagree": 0}, "on_each_pair's_order": {"agree": 1, "disagree": 0}, "mean_difference": 11.5, "mean_absolute_difference_as_percent_of_the_mean_size": 20.6, "mean_absolute_difference_in_changes_between_members_as_percent_of_their_mean_size": 45.2}, "ωB97M-V in C-PCM against ωB97M-V": {"on_each_member's_sign": {"agree": 2, "disagree": 0}, "on_each_pair's_order": {"agree": 1, "disagree": 0}, "mean_difference": -2.25, "mean_absolute_difference_as_percent_of_the_mean_size": 4.1, "mean_absolute_difference_in_changes_between_members_as_percent_of_their_mean_size": 1.4}}}, {"quantity": "the path's highest free energy above the separate reactants at 25 °C, in kJ/mol", "methods_and_checks": ["Each cluster is a free molecule, whose name gives the bond that breaks after a dash, or as atoms 1 and 2 of its SMILES, and one step's rate isn't a film's etch rate. The functionals' values are def2-TZVPD single points by PySCF 2.15.1, in SMD water unless another continuum is named, on B3LYP-D4's structures, which a learned potential proposed, and with B3LYP-D4's vibrations. Any CCSD(T) is Psi4 1.11's DLPNO, with MP2's correction to the basis limit and ωB97M-V's solvation. The separate reactants are the cluster alone, and the etchant with its waters, each at 1 mol/L but for water, which is pure. Every method's barrier is along the path whose top is the lowest found by ωB97M-V, though it may start from a minimum beside that path, and every method's highest free energy is on that same path, which needn't be the lowest by the other methods. These calculations missed their check against measurements. ωB97M-V's barriers are 13 kJ/mol (17%) off on average for molecules in water, and order 49 of 53 clearly different pairs rightly, but its differences are about as far off as the measured ones are large. Against films' etch rates it's 27 kJ/mol (30%) off for Si, Ge and their compounds, and 44 (54%) too low for metals' oxides. It orders only 24 of 35 clear pairs of films rightly, and wrongly makes nitride faster than silica in dilute HF, and Ge slower than Si in H₂O₂."], "members": [{"member": "SiF₃–NHSiH₃", "ωB97M-V": 14.9, "PBE0-D3(BJ)": 17.8, "r²SCAN-D4": 10.9, "LC-ωPBE-D3(BJ)": 19.7, "CCSD(T)": 16.8, "ωB97M-V in C-PCM": 17.2}, {"member": "SiF₃–N(SiH₃)₂", "ωB97M-V": 30.7, "PBE0-D3(BJ)": 34.3, "r²SCAN-D4": 28.0, "LC-ωPBE-D3(BJ)": 33.9, "CCSD(T)": 34.7, "ωB97M-V in C-PCM": 36.8}], "agreement": {"margin": 4.0, "all methods": {"on_each_member's_sign": {"agree": 2, "disagree": 0}, "on_each_pair's_order": {"agree": 1, "disagree": 0}}, "PBE0-D3(BJ) against ωB97M-V": {"on_each_member's_sign": {"agree": 2, "disagree": 0}, "on_each_pair's_order": {"agree": 1, "disagree": 0}, "mean_difference": 3.25, "mean_absolute_difference_as_percent_of_the_mean_size": 14.3, "mean_absolute_difference_in_changes_between_members_as_percent_of_their_mean_size": 4.4}, "r²SCAN-D4 against ωB97M-V": {"on_each_member's_sign": {"agree": 2, "disagree": 0}, "on_each_pair's_order": {"agree": 1, "disagree": 0}, "mean_difference": -3.35, "mean_absolute_difference_as_percent_of_the_mean_size": 14.7, "mean_absolute_difference_in_changes_between_members_as_percent_of_their_mean_size": 8.2}, "LC-ωPBE-D3(BJ) against ωB97M-V": {"on_each_member's_sign": {"agree": 2, "disagree": 0}, "on_each_pair's_order": {"agree": 1, "disagree": 0}, "mean_difference": 4.0, "mean_absolute_difference_as_percent_of_the_mean_size": 17.5, "mean_absolute_difference_in_changes_between_members_as_percent_of_their_mean_size": 10.1}, "CCSD(T) against ωB97M-V": {"on_each_member's_sign": {"agree": 2, "disagree": 0}, "on_each_pair's_order": {"agree": 1, "disagree": 0}, "mean_difference": 2.95, "mean_absolute_difference_as_percent_of_the_mean_size": 12.9, "mean_absolute_difference_in_changes_between_members_as_percent_of_their_mean_size": 13.3}, "ωB97M-V in C-PCM against ωB97M-V": {"on_each_member's_sign": {"agree": 2, "disagree": 0}, "on_each_pair's_order": {"agree": 1, "disagree": 0}, "mean_difference": 4.2, "mean_absolute_difference_as_percent_of_the_mean_size": 18.4, "mean_absolute_difference_in_changes_between_members_as_percent_of_their_mean_size": 24.1}}}]}